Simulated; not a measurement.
{"material": "amorphous Al₅₀Si₂₉Ta₂₁ oxide", "family": "silicate, aluminate and oxynitride glasses", "design": {"Al": 50, "Mg": 0, "Sr": 0, "La": 0, "Y": 0, "Sc": 0, "Ta": 21, "Ti": 0, "nitrogen": 0}, "nominal_atomic_percent": {"Al": 17.51, "Si": 10.16, "Ta": 7.36, "O": 64.97}, "method": "One small cell of this glass, which a learned potential quenched from the melt. r²SCAN in the DFT code relaxed the atoms without spin, in a cell whose volume the potential had set, and HSE06 was run on the result. A gap lies between a cell's highest filled and lowest empty levels at Γ, so tail and defect states count. The formation energy is from the elements' crystals and O₂ and N₂ molecules, with no correction. The quench is many orders of magnitude faster than any real melt's, and the glass has no hydrogen or pores, so a deposited film may be denser or lighter. This composition may crystallise or unmix when it is really melted.", "check_against_measurements": "None of these values has been checked against measurements.", "atoms_in_the_cell": {"Al": 14, "O": 52, "Si": 8, "Ta": 6}, "shows_crystalline_order": false, "formation_energy_ev_per_atom": -3.009, "r2scan_gap_ev": 4.186, "hse06_gap_ev": 5.352, "relaxation": {"converged": true, "steps": 8, "energy_change_ev": -0.146, "largest_force_left_ev_per_angstrom": 0.039}, "structure_from_the_learned_potential": {"cubic_cell_side_angstrom": 10.347, "positions_angstrom": {"Al": [[3.17, 7.657, 9.636], [1.447, 9.913, 8.589], [0.287, 8.644, 6.58], [5.859, 7.096, 7.953], [0.062, 5.781, 5.466], [0.521, 3.056, 4.004], [4.999, 6.64, 4.906], [6.562, 0.105, 3.419], [7.683, 4.582, 4.129], [4.438, 0.809, 0.601], [8.688, 8.345, 8.561], [8.381, 2.091, 3.164], [3.831, 9.047, 3.816], [9.112, 0.174, 0.987]], "O": [[2.478, 9.22, 9.75], [6.791, 8.348, 8.786], [8.648, 8.314, 6.668], [4.512, 10.21, 6.942], [5.607, 9.867, 0.41], [10.287, 9.046, 8.316], [9.38, 8.535, 4.117], [1.052, 1.164, 7.923], [4.276, 1.284, 9.242], [1.495, 3.102, 2.546], [6.73, 3.656, 0.126], [5.106, 4.817, 1.749], [7.433, 1.291, 4.523], [4.856, 10.296, 3.242], [10.275, 9.524, 1.805], [7.218, 3.641, 5.555], [2.13, 9.406, 3.683], [8.816, 5.965, 4.637], [1.245, 2.353, 5.527], [0.231, 10.238, 5.715], [2.726, 0.939, 1.095], [2.121, 9.121, 7.091], [7.09, 3.42, 2.729], [6.819, 8.871, 4.152], [10.127, 1.542, 0.499], [6.255, 7.002, 6.228], [7.82, 0.673, 2.149], [6.713, 1.403, 7.045], [2.254, 4.429, 7.684], [8.3, 9.5, 10.143], [6.898, 7.675, 1.135], [2.272, 3.555, 10.148], [9.179, 1.948, 6.468], [9.927, 5.083, 6.938], [8.009, 4.214, 8.388], [0.806, 7.282, 5.715], [2.22, 6.232, 9.563], [3.956, 5.28, 5.383], [0.115, 4.599, 9.383], [5.45, 3.446, 8.136], [1.247, 4.639, 4.754], [4.384, 7.398, 3.27], [5.932, 5.773, 9.02], [6.464, 6.07, 3.823], [5.117, 2.113, 1.522], [8.896, 6.661, 8.901], [4.292, 7.281, 0.581], [9.216, 3.582, 3.743], [4.021, 8.199, 5.432], [4.178, 7.753, 8.044], [3.799, 2.498, 6.211], [10.111, 1.322, 3.501]], "Si": [[7.644, 2.153, 5.953], [6.518, 4.287, 8.991], [1.716, 4.779, 9.21], [0.346, 1.359, 6.487], [9.3, 5.203, 8.39], [5.972, 3.432, 1.521], [6.767, 8.885, 0.017], [3.684, 8.849, 6.883]], "Ta": [[2.714, 4.027, 5.952], [1.487, 2.248, 0.923], [4.898, 1.685, 7.573], [7.89, 7.656, 5.039], [5.421, 6.666, 1.857], [0.326, 9.799, 3.593]]}}, "structure_relaxed_by_dft": {"cubic_cell_side_angstrom": 10.347, "positions_angstrom": {"Al": [[3.113, 7.657, 9.623], [1.448, 9.913, 8.606], [0.326, 8.627, 6.579], [5.855, 7.099, 7.975], [0.097, 5.804, 5.42], [0.525, 3.022, 4.029], [5.017, 6.634, 4.931], [6.569, 0.072, 3.456], [7.691, 4.574, 4.151], [4.414, 0.862, 0.521], [8.696, 8.314, 8.545], [8.401, 2.06, 3.191], [3.821, 9.04, 3.827], [9.135, 0.177, 1.011]], "O": [[2.458, 9.222, 9.784], [6.805, 8.358, 8.783], [8.661, 8.254, 6.655], [4.516, 10.219, 6.929], [5.59, 9.904, 0.351], [10.296, 9.02, 8.313], [9.332, 8.529, 4.105], [1.028, 1.156, 7.955], [4.174, 1.304, 9.171], [1.487, 3.094, 2.56], [6.837, 3.724, 0.151], [5.161, 4.828, 1.758], [7.448, 1.271, 4.546], [4.861, 10.284, 3.263], [10.313, 9.529, 1.815], [7.209, 3.635, 5.571], [2.129, 9.411, 3.685], [8.849, 5.959, 4.583], [1.247, 2.35, 5.563], [0.228, 10.229, 5.729], [2.715, 0.991, 1.074], [2.124, 9.113, 7.114], [7.103, 3.394, 2.747], [6.796, 8.822, 4.156], [10.13, 1.57, 0.557], [6.269, 6.991, 6.259], [7.827, 0.649, 2.174], [6.711, 1.387, 7.056], [2.244, 4.414, 7.666], [8.31, 9.505, 10.166], [6.823, 7.711, 1.125], [2.291, 3.629, 10.163], [9.182, 1.96, 6.484], [9.939, 5.146, 6.904], [7.998, 4.23, 8.32], [0.841, 7.307, 5.646], [2.119, 6.274, 9.461], [3.959, 5.292, 5.44], [0.095, 4.541, 9.334], [5.481, 3.399, 8.211], [1.264, 4.622, 4.741], [4.37, 7.378, 3.278], [5.925, 5.776, 9.044], [6.476, 6.059, 3.874], [5.149, 2.148, 1.428], [8.896, 6.642, 8.911], [4.211, 7.245, 0.583], [9.215, 3.537, 3.803], [4.018, 8.189, 5.444], [4.178, 7.771, 8.061], [3.817, 2.515, 6.166], [10.121, 1.29, 3.51]], "Si": [[7.645, 2.147, 5.976], [6.547, 4.297, 9.007], [1.683, 4.784, 9.19], [0.338, 1.346, 6.508], [9.297, 5.194, 8.353], [6.025, 3.448, 1.512], [6.768, 8.924, 0.001], [3.693, 8.86, 6.889]], "Ta": [[2.711, 4.029, 5.948], [1.487, 2.311, 0.916], [4.889, 1.707, 7.536], [7.892, 7.62, 5.026], [5.379, 6.679, 1.836], [0.316, 9.77, 3.607]]}}, "run_times": ["a learned potential's quench at 7 K/ps in LAMMPS, 4 melts to a run, 4 runs (400 to 403 atoms): 3,560 to 3,664 s each on 4 vCPUs (AMD EPYC).", "a learned potential's quench of 6 small cells in LAMMPS (80 atoms): 194 s on 4 vCPUs (AMD EPYC).", "r²SCAN relaxation, 6 runs (80 atoms): 19 to 188 s each on 16 vCPUs (AMD EPYC, Intel Xeon).", "r²SCAN single point, 6 runs (80 atoms): 8 to 23 s each on 16 vCPUs (Intel Xeon).", "HSE06 single point, 6 runs (80 atoms): 17 to 35 s each on 16 vCPUs (AMD EPYC, Intel Xeon)."]}